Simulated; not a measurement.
{"formula": "IrTa(PO4)3", "space_group": "P1", "property": "effective masses", "method": {"name": "r²SCAN without spin–orbit coupling or phonons, as the bare bands' conductivity masses, averaged over each edge's carriers at 300 K", "program": "The DFT code and BoltzTraP2 26.3.1", "known_error": "We have no test on magnets or on bands as narrow as its electrons' and holes', whose masses depend strongly on the functional, and whose real carriers often hop as small polarons."}, "notes": ["A carrier's mass is the harmonic mean over directions.", "The distance to the next band is the least at one k-point, among the states within 0.1 eV of the edge.", "A density-of-states mass is that of one band with both spins which would hold as many carriers.", "Spin–orbit coupling on its heavy atoms can change the masses markedly.", "The moments are held in their order, which a real crystal may have lost at 300 K. Another order, even of nearly the same energy, can halve or double a heavy mass.", "Coordinates of k are in the reciprocal axes of the conventional cell.", "The remaining notes are on the crystal's structure and ground state.", "The magnetic orders were compared without spin–orbit coupling, which is strong on Ir, and can change which is lowest.", "r²SCAN can choose the wrong magnetic order, or give one to a crystal that really has none."], "caution": "Some of these results are doubtful; see the notes after them.", "structure": {"cell": {"a": 8.419, "b": 8.425, "c": 8.858, "alpha": 61.61, "beta": 61.73, "gamma": 60.17}, "sites": [["Ir", "1a", 0, 0, 0], ["Ir", "1a", 0.496, 0.4962, 0.5128], ["Ta", "1a", 0.2155, 0.2123, 0.3587], ["Ta", "1a", 0.7098, 0.7076, 0.8758], ["P", "1a", 0.1148, 0.8123, 0.6957], ["P", "1a", 0.3146, 0.6114, 0.1933], ["P", "1a", 0.3784, 0.1136, 0.6955], ["P", "1a", 0.6116, 0.8832, 0.1934], ["P", "1a", 0.8145, 0.3767, 0.6947], ["P", "1a", 0.885, 0.3138, 0.1916], ["O", "1a", 0.0863, 0.2434, 0.2083], ["O", "1a", 0.1386, 0.8337, 0.8458], ["O", "1a", 0.155, 0.9752, 0.5192], ["O", "1a", 0.17, 0.8149, 0.1572], ["O", "1a", 0.1846, 0.1389, 0.8445], ["O", "1a", 0.2465, 0.4615, 0.212], ["O", "1a", 0.2479, 0.6146, 0.6799], ["O", "1a", 0.337, 0.5561, 0.3752], ["O", "1a", 0.3541, 0.1523, 0.5185], ["O", "1a", 0.4574, 0.2517, 0.6752], ["O", "1a", 0.4646, 0.0841, 0.2086], ["O", "1a", 0.5078, 0.5925, 0.0406], ["O", "1a", 0.5293, 0.9082, 0.7413], ["O", "1a", 0.5465, 0.7397, 0.3736], ["O", "1a", 0.5964, 0.8617, 0.0383], ["O", "1a", 0.616, 0.4565, 0.6755], ["O", "1a", 0.739, 0.3387, 0.3697], ["O", "1a", 0.8163, 0.8578, 0.1611], ["O", "1a", 0.8218, 0.5305, 0.7383], ["O", "1a", 0.8282, 0.1852, 0.8471], ["O", "1a", 0.8618, 0.1698, 0.1525], ["O", "1a", 0.8666, 0.5053, 0.0353], ["O", "1a", 0.9076, 0.8252, 0.7396], ["O", "1a", 0.9777, 0.3502, 0.5193]], "relaxed_in": "r²SCAN", "starting_structure": "a guess, made by putting other elements into another crystal's structure, and relaxing or resizing it with learned potentials"}, "values": {"electron_mass_mₑ": 18, "electron_masses_by_direction_mₑ": {"at 17° from [01−1]": 10, "at 15° from the normal to the bc plane": 24, "at 11° from [011]": 48}, "electron_density_of_states_mass_mₑ": 8.3, "effective_density_of_conduction_states_at_300_K_per_cm3": 6e+20, "conduction_bottom_at": "near k = (−0.2, 0.3, 0.33)", "distance_to_the_next_conduction_band_of_its_spin_eV": 0.02, "distance_to_the_conduction_bottom_of_the_other_spin_eV": 2.27, "hole_mass_mₑ": 10, "hole_masses_by_direction_mₑ": {"at 13° from [10−1]": 6.6, "at 12° from b": 8.8, "at 8° from [1−11]": 39}, "hole_density_of_states_mass_mₑ": 5.1, "effective_density_of_valence_states_at_300_K_per_cm3": 2.9e+20, "valence_top_at": "zone-boundary point k = (0, 0, 0.5)", "distance_to_the_next_valence_band_of_its_spin_eV": 0.04, "distance_to_the_valence_top_of_the_other_spin_eV": 0.23}, "ground_state": {"method": "r²SCAN", "program": "dft", "energy_above_hull_meV_per_atom": 6, "magnetic_order": "ferromagnetic", "kind_of_order_is_decided_in_this_method": false}, "notes_on_the_results": {"notes": ["The gap of these bands, 0.37 eV, is well under HSE06's, 1.67, but HSE06 can overstate the gaps of such compounds, so either may be the nearer.", "The real crystal may be a metal, without these band edges.", "The remaining notes are on the crystal's structure and ground state.", "The crystal's structure is within 0.1 Å of space group R3.", "The crystal's relaxation began in space group R3c with 34 atoms in the primitive cell, and didn't keep that symmetry.", "The magnetic order is undecided, since the lowest states are too close to rank with confidence.", "The gap depends on the order: in r²SCAN and on the same k-points, another state, with opposed spins and no net moment, has a gap that is 0.08 eV wider.", "Without a U, the gap in r²SCAN of a compound with moments on an open d shell can be several times too narrow."]}, "run_times": {"this_property": ["r²SCAN single point with band energies, 5 runs (34 atoms, 108 k-points, spin-polarised): from 90 s (bands at 2 k-points) to 7.6 min (bands at 320 k-points) on 16 vCPUs (AMD EPYC), summing to 22 min.", "BoltzTraP2, band interpolation and Boltzmann transport (34 atoms, 10 bands, 320 irreducible k-points): 4 s on 4 vCPUs (AMD EPYC).", "Together these used 5.8 vCPU-hours."]}}